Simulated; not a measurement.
{"material": "I-42d CuAlTe₂(001) on P-42m AgIn₅Se₈(001)", "family": "junctions of semiconductors and insulators", "design": {"substrate": "AgIn5Se8", "film": "CuAlTe2", "fit": 1}, "method": "One abrupt interface between two stoichiometric slabs in vacuum, at 0 K, with the film strained to the substrate. Indices are on the axes of each space group's standard setting. Each crystal was relaxed beforehand in r²SCAN+rVV10 in VASP. The learned potential PET-MAD ranked its faces and endings, and with D3 chose the arrangement, and but for magnetic metals and some other magnets set the film's thinning and inner displacements and each slab's far face, which DFT holds as they are. r²SCAN+rVV10 in our DFT code (PAW, 480 eV, dipole correction) relaxed up to 6 Å on each side of the interface, and the same atoms of each slab alone, for up to three pairs of endings. The values are those of the pair with the highest work of separation less the cost of its two cuts, which is the potential's less what the bare slabs gain in DFT. Band edges are those of the unstrained bulk crystals in HSE06, plus any spin–orbit shift from r²SCAN in VASP, lined up by the atoms' potentials in each slab's middle, and followed to the interface along any field there.", "check_against_measurements": {"summary": "The valence offsets were compared with published measurements on 103 pairs, whatever face was measured, and the conduction offsets on 40, many of them derived from measured gaps. They were 0.91 and 0.93 eV off (root mean square). Half of the valence offsets were within 0.38 eV, but 19 missed by over 1 eV, and the worst by 3.9 eV. Sorted afterwards, those with a face that is said to be made neutral by a partly filled plane, or with a warning of a field, did no better than predicting no change, and those with a gap of over 6 eV were about 1.2 eV off. The work and the dipole are unchecked. About a fifth of the library was added after this comparison: most of its magnets, ordered alloys and semimetals, every crystal of over 24 atoms, and those with Pr, Nd or a noble gas.", "properties": {"valence offset": {"bar": "missed, with a mean error in a change of 0.92 eV, against a bar of 0.35 and 1.76 for predicting no change", "least_change_taken_as_resolved": "0.95 eV"}, "conduction offset": {"bar": "missed, with a mean error in a change of 0.70 eV, against a bar of 0.35 and 1.42 for predicting no change", "least_change_taken_as_resolved": "0.95 eV"}}}, "known_limit": "Our DFT code often warns that a k-mesh, which is shifted off Γ, lacks the crystal's symmetry. For 107 bulk crystals with that warning, the HSE06 gaps were within 0.1 eV of VASP's. Its effect on the slabs is untested.", "warnings": ["Nothing tests how far the two crystals would react in time, or whether this interface could be grown. Other faces, endings or oxygen contents can give very different values."], "caution": "Some of these results are doubtful; see the notes after them.", "substrate": {"formula": "AgIn5Se8", "space_group": "P-42m", "lattice_lengths_A": [5.809, 5.809, 11.733], "face": "(001)", "cells_in_the_ending": 2, "outer_planes_before_relaxing": "Ag, Se₄ at 1.4 Å, In₄ at 2.9 Å", "on_the_relaxed_bare_face": "each element's outermost atom lies at a depth of 0.0 Å for Ag, 0.1 Å for Se and 1.7 Å for In", "hse06_gap_eV": 1.18, "r2scan_rvv10_gap_without_spin_orbit_coupling_eV": 0.64, "spin_orbit_coupling_included": true, "bare_ionisation_energy_eV": 6.03, "bare_electron_affinity_eV": 4.85}, "film": {"formula": "CuAlTe2", "space_group": "I-42d", "lattice_lengths_A": [6.017, 6.017, 11.96], "face": "(001)", "cells_in_the_ending": 1, "outer_planes_before_relaxing": "Te, CuAl at 1.5 Å, Te₂ at 3.0 Å (the cut goes through a plane of Te₂, and leaves it partly filled, with Te)", "on_the_relaxed_bare_face": "each element's outermost atom lies at a depth of 0.0 Å for Te, 2.0 Å for Cu and 2.1 Å for Al", "note": "The lattice lengths are the unstrained crystal's, and the bare levels the strained film's.", "hse06_gap_eV": 2.11, "r2scan_rvv10_gap_without_spin_orbit_coupling_eV": 1.69, "spin_orbit_coupling_included": true, "bare_ionisation_energy_eV": 5.91, "bare_electron_affinity_eV": 3.8}, "fit": "2 cells of CuAlTe₂(001) on 2 of AgIn₅Se₈(001), with [010] along [010], in 67.5 Å² and 112 atoms; the film is strained by −3.5% and −3.5% in the plane and +4.3% along its normal", "values": {"valence_offset_eV": -0.37, "conduction_offset_eV": 0.56, "work_of_separation_J_per_m2": 0.23, "shortest_distance_across_A": 2.85, "interface_dipole_eV": -0.48, "alignment": "straddling (type I), with the lower conduction edge in AgIn₅Se₈ and the higher valence edge in AgIn₅Se₈"}, "standard_errors": {}, "definitions": {"valence_offset_eV": "The film's valence edge less the substrate's.", "conduction_offset_eV": "The film's conduction edge less the substrate's.", "work_of_separation_J_per_m2": "The energy to part the interface into two relaxed slabs, with the film still strained.", "shortest_distance_across_A": "The shortest distance between an atom of the substrate and one of the film.", "interface_dipole_eV": "How far joining raises the film's levels against the substrate's, from where a common vacuum level puts them."}, "search": ["the learned potential PET-MAD, with D3's dispersion, relaxed 32 placings, and has a work of separation of 0.23 J/m² for this one", "AgIn₅Se₈(001) is made neutral by a partly filled outer plane, and ends, before relaxing and in 2 cells of its face, in Ag, Se₄ at 1.4 Å, In₄ at 2.9 Å", "CuAlTe₂ ends, before relaxing and in one cell of its face, in Te, CuAl at 1.5 Å, Te₂ at 3.0 Å (the cut goes through a plane of Te₂, and leaves it partly filled, with Te)"], "other_endings": [], "bonding": "shortest distance across 2.85 Å (Te–Ag, the film's atom first); contacts within 1.17 times their covalent radii and 0.7 Å of both atoms' shortest: Te–Ag 1.5 per nm² at 2.85 Å", "structure": {"cell_A": [[0.0, 5.809, 0.0], [-11.618, 0.0, 0.0], [0.0, 0.0, 60.48]], "symbols": "Ag Se Se Se Se In In In In Se Se Se Se In In Se Se Se Se In In In In Se Se Se Se Ag Ag Se Se Se Se In In In In Se Se Se Se In In Se Se Se Se In In In In Se Se Se Se Ag Te Cu Al Te Te Cu Al Te Te Cu Al Te Te Cu Al Te Te Cu Al Te Te Cu Al Te Te Cu Al Te Te Cu Al Te Te Cu Al Te Te Cu Al Te Te Cu Al Te Te Cu Al Te Te Cu Al Te Te Cu Al Te", "substrate_atoms": 56, "positions_from_the_learned_potential_A": [[-0.0, 0.0, 7.18], [-1.73, 1.73, 7.38], [-4.37, 4.37, 7.31], [-7.25, 1.46, 7.32], [-9.89, 4.08, 7.37], [-11.62, 2.91, 8.92], [-3.01, 5.8, 8.87], [-5.81, 2.91, 8.82], [-8.6, 0.02, 8.87], [-1.34, 4.53, 10.55], [-4.52, 1.35, 10.57], [-7.1, 4.46, 10.57], [-10.28, 1.29, 10.55], [-2.9, 2.9, 11.88], [-8.71, 2.9, 11.88], [-1.31, 1.31, 13.19], [-4.5, 4.5, 13.19], [-7.11, 1.31, 13.19], [-10.31, 4.5, 13.19], [-2.9, 0.0, 14.87], [0.0, 2.9, 14.87], [-8.71, 0.0, 14.87], [-5.81, 2.9, 14.87], [-1.6, 4.21, 16.39], [-4.21, 1.6, 16.39], [-7.41, 4.21, 16.39], [-10.02, 1.6, 16.39], [0.0, 0.0, 17.75], [-5.81, 0.0, 17.75], [-1.6, 1.6, 19.11], [-4.21, 4.21, 19.11], [-7.41, 1.6, 19.11], [-10.02, 4.21, 19.11], [0.0, 2.9, 20.63], [-2.9, 0.0, 20.63], [-5.81, 2.9, 20.63], [-8.71, 0.0, 20.63], [-1.31, 4.5, 22.31], [-4.5, 1.31, 22.31], [-7.11, 4.5, 22.31], [-10.31, 1.31, 22.31], [-2.9, 2.9, 23.62], [-8.71, 2.9, 23.62], [-1.31, 1.34, 24.94], [-4.48, 4.52, 24.94], [-7.13, 1.29, 24.94], [-10.32, 4.46, 24.93], [-2.83, 5.78, 26.62], [-0.01, 2.91, 26.67], [-8.79, 0.02, 26.6], [-5.8, 2.91, 26.57], [-1.46, 4.34, 28.18], [-4.13, 1.68, 28.1], [-7.5, 4.12, 28.09], [-10.2, 1.41, 28.16], [-6.04, 0.23, 28.89], [-1.84, 3.93, 53.3], [-0.62, 3.13, 51.32], [-8.33, 4.93, 51.17], [-1.48, 1.12, 49.87], [-10.29, 3.86, 49.83], [-8.75, 2.5, 48.29], [-0.03, 5.46, 48.28], [-1.55, 3.99, 46.72], [-10.15, 1.06, 46.72], [-8.75, 5.43, 45.15], [-0.04, 2.52, 45.17], [-10.22, 4.03, 43.6], [-1.48, 1.01, 43.6], [-0.04, 5.43, 42.03], [-8.75, 2.52, 42.05], [-10.26, 1.08, 40.48], [-1.43, 3.96, 40.48], [-0.04, 2.52, 38.91], [-8.75, 5.43, 38.93], [-1.5, 1.13, 37.36], [-10.19, 3.92, 37.36], [-8.78, 2.52, 35.78], [-0.01, 5.42, 35.83], [-1.59, 4.06, 34.25], [-10.17, 1.05, 34.23], [-8.16, 0.18, 32.79], [-0.53, 2.09, 32.9], [-1.54, 1.44, 30.78], [-7.65, 3.93, 53.3], [-6.43, 3.13, 51.32], [-2.52, 4.93, 51.17], [-7.29, 1.12, 49.87], [-4.48, 3.86, 49.83], [-2.94, 2.5, 48.29], [-5.84, 5.46, 48.28], [-7.36, 3.99, 46.72], [-4.34, 1.06, 46.72], [-2.94, 5.43, 45.15], [-5.85, 2.52, 45.17], [-4.41, 4.03, 43.6], [-7.29, 1.01, 43.6], [-5.85, 5.43, 42.03], [-2.94, 2.52, 42.05], [-4.45, 1.08, 40.48], [-7.24, 3.96, 40.48], [-5.85, 2.52, 38.91], [-2.94, 5.43, 38.93], [-7.31, 1.13, 37.36], [-4.38, 3.92, 37.36], [-2.97, 2.52, 35.77], [-5.81, 5.43, 35.83], [-7.39, 4.06, 34.26], [-4.34, 1.04, 34.18], [-2.32, 0.18, 32.75], [-6.36, 2.06, 32.93], [-7.62, 1.61, 30.84]], "relaxed_positions_A": [[-0.0, 0.0, 7.18], [-1.73, 1.73, 7.38], [-4.37, 4.37, 7.31], [-7.25, 1.46, 7.32], [-9.89, 4.08, 7.37], [-11.62, 2.91, 8.92], [-3.01, 5.8, 8.87], [-5.81, 2.91, 8.82], [-8.6, 0.02, 8.87], [-1.34, 4.53, 10.55], [-4.52, 1.35, 10.57], [-7.1, 4.46, 10.57], [-10.28, 1.29, 10.55], [-2.9, 2.9, 11.88], [-8.71, 2.9, 11.88], [-1.31, 1.31, 13.19], [-4.5, 4.5, 13.19], [-7.11, 1.31, 13.19], [-10.31, 4.5, 13.19], [-2.9, 0.0, 14.87], [0.0, 2.9, 14.87], [-8.71, 0.0, 14.87], [-5.81, 2.9, 14.87], [-1.6, 4.21, 16.39], [-4.21, 1.6, 16.39], [-7.41, 4.21, 16.39], [-10.02, 1.6, 16.39], [0.0, 0.0, 17.75], [-5.81, 0.0, 17.75], [-1.6, 1.6, 19.11], [-4.21, 4.21, 19.11], [-7.41, 1.6, 19.11], [-10.02, 4.21, 19.11], [0.0, 2.9, 20.63], [-2.9, 0.0, 20.63], [-5.81, 2.9, 20.63], [-8.71, 0.0, 20.63], [-1.31, 4.5, 22.31], [-4.5, 1.31, 22.31], [-7.11, 4.5, 22.31], [-10.31, 1.31, 22.31], [-2.9, 2.9, 23.62], [-8.71, 2.9, 23.62], [-1.31, 1.33, 24.93], [-4.49, 4.53, 24.94], [-7.14, 1.28, 24.93], [-10.33, 4.46, 24.92], [-2.83, 5.77, 26.62], [-0.01, 2.9, 26.67], [-8.8, 0.02, 26.59], [-5.8, 2.9, 26.55], [-1.45, 4.35, 28.18], [-4.15, 1.66, 28.09], [-7.49, 4.12, 28.07], [-10.21, 1.4, 28.16], [-6.09, 0.26, 28.92], [-1.83, 3.94, 53.3], [-0.62, 3.13, 51.32], [-8.32, 4.94, 51.17], [-1.47, 1.13, 49.87], [-10.29, 3.87, 49.83], [-8.75, 2.5, 48.29], [-0.03, 5.46, 48.28], [-1.54, 3.99, 46.72], [-10.14, 1.06, 46.72], [-8.75, 5.43, 45.15], [-0.03, 2.52, 45.17], [-10.21, 4.03, 43.6], [-1.47, 1.02, 43.6], [-0.03, 5.43, 42.03], [-8.75, 2.52, 42.05], [-10.26, 1.08, 40.48], [-1.43, 3.97, 40.48], [-0.03, 2.52, 38.91], [-8.74, 5.43, 38.94], [-1.5, 1.13, 37.36], [-10.19, 3.92, 37.36], [-8.76, 2.54, 35.78], [-0.0, 5.43, 35.83], [-1.57, 4.06, 34.28], [-10.15, 1.06, 34.23], [-8.16, 0.16, 32.79], [-0.52, 2.09, 32.9], [-1.59, 1.48, 30.79], [-7.64, 3.94, 53.3], [-6.43, 3.13, 51.32], [-2.51, 4.94, 51.17], [-7.28, 1.13, 49.87], [-4.48, 3.87, 49.83], [-2.94, 2.5, 48.29], [-5.84, 5.46, 48.28], [-7.35, 3.99, 46.72], [-4.33, 1.06, 46.72], [-2.94, 5.43, 45.15], [-5.84, 2.52, 45.17], [-4.4, 4.03, 43.6], [-7.28, 1.02, 43.6], [-5.84, 5.43, 42.03], [-2.94, 2.52, 42.05], [-4.45, 1.08, 40.48], [-7.24, 3.97, 40.48], [-5.84, 2.52, 38.91], [-2.93, 5.43, 38.94], [-7.3, 1.13, 37.36], [-4.38, 3.92, 37.36], [-2.97, 2.52, 35.78], [-5.79, 5.45, 35.83], [-7.36, 4.06, 34.27], [-4.32, 1.04, 34.18], [-2.29, 0.15, 32.76], [-6.35, 2.07, 32.92], [-7.66, 1.64, 30.85]], "largest_force_eV_per_A": 0.042}, "notes_on_the_results": {"warnings": ["AgIn₅Se₈'s bare levels, and so the dipole, are those of its partly filled plane, and may be far from a real surface's. So may the line-up, where the crystals hardly bond.", "CuAlTe₂'s bare levels, and so the dipole, are those of its partly filled plane, and may be far from a real surface's. So may the line-up, where the crystals hardly bond."]}, "run_times": ["structure search with the learned potential PET-MAD and D3 (112 atoms): 177 s on 16 vCPUs (AMD EPYC).", "r²SCAN+rVV10 potentials and edges of a bulk crystal in our DFT code, 2 runs (8 to 14 atoms): 7 to 8 s each on 16 vCPUs (AMD EPYC).", "HSE06 band edges of a bulk crystal in our DFT code, 2 runs (8 to 14 atoms): 17 s each on 16 vCPUs (AMD EPYC).", "r²SCAN+rVV10 relaxation of a slab in our DFT code, 3 runs (56 to 112 atoms): 39 to 465 s each on 16 vCPUs (AMD EPYC).", "r²SCAN+rVV10 single point of a slab in our DFT code, 3 runs (56 to 112 atoms): 37 to 238 s each on 16 vCPUs (AMD EPYC)."]}